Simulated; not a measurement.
{"material": "P-62m CaP(10-10) on C2/c Nb₂O₅(100)", "family": "junctions of semiconductors and insulators", "design": {"substrate": "Nb2O5", "film": "CaP", "fit": 1}, "method": "One abrupt interface between two stoichiometric slabs in vacuum, at 0 K, with the film strained to the substrate. Indices are on the axes of each space group's standard setting. Each crystal was relaxed beforehand in r²SCAN+rVV10 in VASP. The learned potential PET-MAD ranked its faces and endings, and with D3 chose the arrangement, and but for magnetic metals and some other magnets set the film's thinning and inner displacements and each slab's far face, which DFT holds as they are. r²SCAN+rVV10 in our DFT code (PAW, 480 eV, dipole correction) relaxed up to 6 Å on each side of the interface, and the same atoms of each slab alone, for up to three pairs of endings. The values are those of the pair with the highest work of separation less the cost of its two cuts, which is the potential's less what the bare slabs gain in DFT. Band edges are those of the unstrained bulk crystals in HSE06, plus any spin–orbit shift from r²SCAN in VASP, lined up by the atoms' potentials in each slab's middle, and followed to the interface along any field there.", "check_against_measurements": {"summary": "The valence offsets were compared with published measurements on 103 pairs, whatever face was measured, and the conduction offsets on 40, many of them derived from measured gaps. They were 0.91 and 0.93 eV off (root mean square). Half of the valence offsets were within 0.38 eV, but 19 missed by over 1 eV, and the worst by 3.9 eV. Sorted afterwards, those with a face that is said to be made neutral by a partly filled plane, or with a warning of a field, did no better than predicting no change, and those with a gap of over 6 eV were about 1.2 eV off. The work and the dipole are unchecked. About a fifth of the library was added after this comparison: most of its magnets, ordered alloys and semimetals, every crystal of over 24 atoms, and those with Pr, Nd or a noble gas.", "properties": {"valence offset": {"bar": "missed, with a mean error in a change of 0.92 eV, against a bar of 0.35 and 1.76 for predicting no change", "least_change_taken_as_resolved": "0.95 eV"}, "conduction offset": {"bar": "missed, with a mean error in a change of 0.70 eV, against a bar of 0.35 and 1.42 for predicting no change", "least_change_taken_as_resolved": "0.95 eV"}}}, "known_limit": "Our DFT code often warns that a k-mesh, which is shifted off Γ, lacks the crystal's symmetry. For 107 bulk crystals with that warning, the HSE06 gaps were within 0.1 eV of VASP's. Its effect on the slabs is untested.", "warnings": ["Nothing tests how far the two crystals would react in time, or whether this interface could be grown. Other faces, endings or oxygen contents can give very different values."], "caution": "Some of these results are doubtful; see the notes after them.", "substrate": {"formula": "Nb2O5", "space_group": "C2/c", "lattice_lengths_A": [12.77, 4.868, 5.545], "face": "(100)", "cells_in_the_ending": 1, "outer_planes_before_relaxing": "O₂, Nb₂ at 0.8 Å, O₂ at 1.2 Å, O₂ at 2.5 Å", "on_the_relaxed_bare_face": "each element's outermost atom lies at a depth of 0.0 Å for O and 0.9 Å for Nb", "hse06_gap_eV": 4.11, "r2scan_rvv10_gap_without_spin_orbit_coupling_eV": 3.09, "spin_orbit_coupling_included": true, "bare_ionisation_energy_eV": 8.83, "bare_electron_affinity_eV": 4.72}, "film": {"formula": "CaP", "space_group": "P-62m", "lattice_lengths_A": [7.626, 7.626, 5.704], "face": "(10-10)", "cells_in_the_ending": 1, "outer_planes_before_relaxing": "CaP₂, Ca at 0.3 Å, Ca₂P₂ at 2.4 Å", "on_the_relaxed_bare_face": "each element's outermost atom lies at a depth of 0.0 Å for Ca and 0.0 Å for P", "note": "The lattice lengths are the unstrained crystal's, and the bare levels the strained film's.", "hse06_gap_eV": 1.03, "r2scan_rvv10_gap_without_spin_orbit_coupling_eV": 0.59, "spin_orbit_coupling_included": false, "bare_ionisation_energy_eV": 3.23, "bare_electron_affinity_eV": 2.21}, "fit": "2 cells of CaP(10-10) on 3 of Nb₂O₅(100), with [0001] along [001], in 81.0 Å² and 222 atoms; the film is strained by −2.8% and −4.2% in the plane and +2.6% along its normal", "values": {"valence_offset_eV": 3.99, "conduction_offset_eV": 0.91, "work_of_separation_J_per_m2": 1.57, "shortest_distance_across_A": 2.25, "interface_dipole_eV": -1.6, "alignment": "staggered (type II), with the lower conduction edge in Nb₂O₅ and the higher valence edge in CaP"}, "standard_errors": {"valence_offset_eV": 0.2, "conduction_offset_eV": 0.2, "interface_dipole_eV": 0.2}, "definitions": {"valence_offset_eV": "The film's valence edge less the substrate's.", "conduction_offset_eV": "The film's conduction edge less the substrate's.", "work_of_separation_J_per_m2": "The energy to part the interface into two relaxed slabs, with the film still strained.", "shortest_distance_across_A": "The shortest distance between an atom of the substrate and one of the film.", "interface_dipole_eV": "How far joining raises the film's levels against the substrate's, from where a common vacuum level puts them.", "standard_errors": "Rough allowances for tied endings, a field in a slab, charge in r²SCAN's bands or a semimetal's gap on the k-mesh. They aren't statistical, and leave out the method's own error."}, "search": ["the learned potential PET-MAD, with D3's dispersion, relaxed 32 placings, and has a work of separation of 1.75 J/m² for this one", "Nb₂O₅ ends, before relaxing and in one cell of its face, in O₂, Nb₂ at 0.8 Å, O₂ at 1.2 Å, O₂ at 2.5 Å", "CaP ends, before relaxing and in one cell of its face, in CaP₂, Ca at 0.3 Å, Ca₂P₂ at 2.4 Å"], "other_endings": [], "bonding": "shortest distance across 2.25 Å (Ca–O, the film's atom first); contacts within 1.17 times their covalent radii and 0.7 Å of both atoms' shortest: Ca–O 9.9 per nm² at 2.25–2.53 Å, P–Nb 3.7 per nm² at 2.50–2.83 Å", "structure": {"cell_A": [[0.0, 5.545, 0.0], [-14.604, 0.0, 0.0], [0.0, 0.0, 57.6]], "symbols": "O O Nb Nb O O O O O O Nb Nb O O O O Nb Nb O O O O O O Nb Nb O O O O Nb Nb O O O O O O Nb Nb O O O O Nb Nb O O O O O O Nb Nb O O O O Nb Nb O O O O O O Nb Nb O O O O Nb Nb O O O O O O Nb Nb O O O O Nb Nb O O O O O O Nb Nb O O O O Nb Nb O O O O O O Nb Nb O O O O Nb Nb O O O O O O Nb Nb O O Ca P P Ca Ca Ca P P Ca P P Ca Ca P P Ca Ca Ca P P Ca P P Ca Ca P P Ca Ca Ca P P Ca P P Ca Ca P P Ca Ca Ca P P Ca P P Ca Ca P P Ca Ca Ca P P Ca P P Ca Ca P P Ca Ca Ca P P Ca P P Ca Ca P P Ca Ca Ca P P Ca P P Ca Ca P P Ca Ca Ca P P Ca P P Ca", "substrate_atoms": 126, "positions_from_the_learned_potential_A": [[-9.59, 5.12, 6.73], [-5.01, 2.35, 6.72], [-8.66, 3.54, 7.52], [-5.95, 0.77, 7.52], [-7.41, 2.12, 7.51], [-7.2, 4.9, 7.5], [-5.38, 0.87, 9.31], [-9.22, 3.64, 9.31], [-7.02, 2.78, 10.65], [-7.58, 0.01, 10.65], [-6.05, 1.32, 11.05], [-8.55, 4.09, 11.05], [-5.22, 4.97, 11.86], [-9.38, 2.2, 11.86], [-6.95, 1.14, 12.95], [-7.65, 3.91, 12.95], [-6.13, 4.81, 13.76], [-8.48, 2.03, 13.76], [-5.14, 3.34, 14.15], [-9.46, 0.57, 14.15], [-7.79, 2.5, 15.49], [-6.82, 5.27, 15.49], [-9.46, 4.43, 16.83], [-5.14, 1.66, 16.83], [-8.48, 2.97, 17.21], [-6.13, 0.19, 17.21], [-7.65, 1.09, 18.02], [-6.95, 3.86, 18.02], [-9.41, 2.77, 19.1], [-5.19, 0.0, 19.09], [-8.6, 0.93, 19.84], [-6.02, 3.69, 19.84], [-7.32, 5.3, 20.56], [-7.29, 2.53, 20.57], [-5.12, 4.13, 21.41], [-9.48, 1.36, 21.44], [-7.22, 1.36, 22.97], [-7.36, 4.1, 23.03], [-6.12, 5.36, 22.52], [-8.53, 2.59, 22.58], [-5.24, 2.82, 23.98], [-9.27, 0.08, 24.01], [-4.73, 5.12, 6.73], [-0.14, 2.35, 6.72], [-3.79, 3.54, 7.52], [-1.09, 0.77, 7.52], [-2.54, 2.12, 7.51], [-2.33, 4.9, 7.5], [-0.51, 0.87, 9.31], [-4.36, 3.64, 9.31], [-2.15, 2.78, 10.65], [-2.72, 0.01, 10.65], [-1.18, 1.32, 11.05], [-3.68, 4.09, 11.05], [-0.35, 4.97, 11.86], [-4.52, 2.2, 11.86], [-2.08, 1.14, 12.95], [-2.79, 3.91, 12.95], [-1.26, 4.81, 13.76], [-3.61, 2.03, 13.76], [-0.28, 3.34, 14.15], [-4.59, 0.57, 14.15], [-2.92, 2.5, 15.49], [-1.95, 5.27, 15.49], [-4.59, 4.43, 16.83], [-0.28, 1.66, 16.83], [-3.61, 2.97, 17.21], [-1.26, 0.19, 17.21], [-2.79, 1.09, 18.02], [-2.08, 3.86, 18.02], [-4.57, 2.71, 19.11], [-0.33, 0.01, 19.15], [-3.67, 0.9, 19.96], [-1.2, 3.67, 19.88], [-2.67, 5.02, 20.35], [-2.23, 2.25, 20.38], [-0.48, 4.2, 21.63], [-4.54, 1.18, 21.73], [-2.28, 0.27, 23.61], [-2.58, 3.09, 23.32], [-1.14, 4.38, 23.35], [-3.88, 1.76, 23.59], [-0.2, 2.69, 24.32], [-5.14, 0.03, 24.06], [-14.46, 5.12, 6.73], [-9.88, 2.35, 6.72], [-13.53, 3.54, 7.52], [-10.82, 0.77, 7.52], [-12.27, 2.12, 7.51], [-12.07, 4.9, 7.5], [-10.25, 0.87, 9.31], [-14.09, 3.64, 9.31], [-11.89, 2.78, 10.65], [-12.45, 0.01, 10.65], [-10.92, 1.32, 11.05], [-13.42, 4.09, 11.05], [-10.09, 4.97, 11.86], [-14.25, 2.2, 11.86], [-11.82, 1.14, 12.95], [-12.52, 3.91, 12.95], [-11.0, 4.81, 13.76], [-13.35, 2.03, 13.76], [-10.01, 3.34, 14.15], [-14.33, 0.57, 14.15], [-12.66, 2.5, 15.49], [-11.68, 5.27, 15.49], [-14.33, 4.43, 16.83], [-10.01, 1.66, 16.83], [-13.35, 2.97, 17.21], [-11.0, 0.19, 17.21], [-12.52, 1.09, 18.02], [-11.82, 3.86, 18.02], [-14.28, 2.77, 19.16], [-10.03, 5.49, 19.12], [-13.42, 0.91, 19.96], [-10.94, 3.69, 19.98], [-12.37, 5.01, 20.38], [-11.92, 2.24, 20.34], [-10.01, 3.95, 21.75], [-14.06, 1.36, 21.72], [-11.91, 0.36, 23.12], [-12.29, 3.18, 23.3], [-10.68, 4.61, 23.65], [-13.27, 1.68, 23.45], [-9.48, 2.85, 24.14], [-14.42, 5.35, 24.39], [-2.62, 3.66, 50.88], [-0.49, 2.0, 50.83], [-0.5, 5.33, 50.85], [-5.34, 0.89, 50.6], [-1.79, 0.89, 48.57], [-6.78, 3.66, 48.61], [-4.11, 2.54, 48.65], [-4.11, 4.77, 48.65], [-5.2, 0.88, 46.49], [-7.76, 2.03, 46.34], [-7.77, 5.29, 46.34], [-2.84, 3.66, 46.2], [-6.5, 3.66, 44.23], [-4.11, 2.03, 44.09], [-4.12, 5.29, 44.09], [-1.54, 0.88, 43.93], [-5.44, 0.9, 41.83], [-3.09, 3.67, 41.83], [-0.47, 2.54, 41.83], [-0.42, 4.77, 41.83], [-1.54, 0.88, 39.73], [-4.11, 2.03, 39.57], [-4.12, 5.29, 39.57], [-6.49, 3.66, 39.43], [-2.84, 3.66, 37.45], [-0.46, 2.03, 37.32], [-0.47, 5.29, 37.32], [-5.2, 0.88, 37.16], [-1.79, 0.9, 35.05], [-6.74, 3.67, 35.06], [-4.12, 2.54, 35.05], [-4.07, 4.77, 35.05], [-5.19, 0.88, 32.95], [-7.76, 2.03, 32.79], [-7.77, 5.29, 32.79], [-2.84, 3.66, 32.65], [-6.53, 3.69, 30.61], [-4.15, 2.0, 30.62], [-4.14, 5.27, 30.63], [-1.56, 0.88, 30.37], [-5.43, 0.94, 28.36], [-3.01, 3.56, 28.52], [-7.69, 2.64, 28.07], [-7.71, 4.89, 28.04], [-1.11, 1.1, 25.76], [-3.75, 1.9, 26.23], [-3.5, 5.41, 26.7], [-5.87, 4.02, 25.68], [-9.93, 3.66, 50.88], [-7.79, 2.0, 50.83], [-7.8, 5.33, 50.85], [-12.64, 0.89, 50.6], [-9.09, 0.89, 48.57], [-14.08, 3.66, 48.61], [-11.41, 2.54, 48.65], [-11.42, 4.77, 48.65], [-12.5, 0.88, 46.49], [-0.46, 2.03, 46.34], [-0.47, 5.29, 46.34], [-10.15, 3.66, 46.2], [-13.8, 3.66, 44.23], [-11.41, 2.03, 44.09], [-11.43, 5.29, 44.09], [-8.85, 0.88, 43.93], [-12.74, 0.9, 41.83], [-10.39, 3.67, 41.83], [-7.77, 2.54, 41.83], [-7.72, 4.77, 41.83], [-8.85, 0.88, 39.73], [-11.41, 2.03, 39.57], [-11.42, 5.29, 39.57], [-13.8, 3.66, 39.43], [-10.15, 3.66, 37.45], [-7.76, 2.03, 37.32], [-7.77, 5.29, 37.32], [-12.5, 0.88, 37.16], [-9.09, 0.9, 35.05], [-14.04, 3.67, 35.06], [-11.42, 2.54, 35.05], [-11.38, 4.77, 35.05], [-12.5, 0.88, 32.95], [-0.46, 2.03, 32.79], [-0.47, 5.29, 32.79], [-10.15, 3.66, 32.65], [-13.76, 3.66, 30.71], [-11.36, 2.02, 30.57], [-11.35, 5.28, 30.59], [-8.77, 0.91, 30.29], [-12.76, 0.85, 28.41], [-10.33, 3.66, 28.35], [-0.39, 2.59, 28.32], [-0.44, 4.79, 28.3], [-9.09, 1.24, 25.84], [-11.96, 1.61, 25.94], [-11.31, 5.07, 26.18], [-13.68, 3.83, 25.95]], "relaxed_positions_A": [[-9.59, 5.12, 6.73], [-5.01, 2.35, 6.72], [-8.66, 3.54, 7.52], [-5.95, 0.77, 7.52], [-7.41, 2.12, 7.51], [-7.2, 4.9, 7.5], [-5.38, 0.87, 9.31], [-9.22, 3.64, 9.31], [-7.02, 2.78, 10.65], [-7.58, 0.01, 10.65], [-6.05, 1.32, 11.05], [-8.55, 4.09, 11.05], [-5.22, 4.97, 11.86], [-9.38, 2.2, 11.86], [-6.95, 1.14, 12.95], [-7.65, 3.91, 12.95], [-6.13, 4.81, 13.76], [-8.48, 2.03, 13.76], [-5.14, 3.34, 14.15], [-9.46, 0.57, 14.15], [-7.79, 2.5, 15.49], [-6.82, 5.27, 15.49], [-9.46, 4.43, 16.83], [-5.14, 1.66, 16.83], [-8.48, 2.97, 17.21], [-6.13, 0.19, 17.21], [-7.65, 1.09, 18.02], [-6.95, 3.86, 18.02], [-9.41, 2.8, 19.07], [-5.21, 0.02, 19.07], [-8.57, 0.94, 19.86], [-6.03, 3.69, 19.84], [-7.36, 5.24, 20.55], [-7.26, 2.46, 20.5], [-5.1, 4.18, 21.37], [-9.55, 1.41, 21.37], [-7.18, 1.35, 22.91], [-7.51, 4.08, 23.01], [-6.13, 5.25, 22.62], [-8.65, 2.46, 22.73], [-5.22, 3.19, 23.72], [-9.42, 0.54, 23.76], [-4.73, 5.12, 6.73], [-0.14, 2.35, 6.72], [-3.79, 3.54, 7.52], [-1.09, 0.77, 7.52], [-2.54, 2.12, 7.51], [-2.33, 4.9, 7.5], [-0.51, 0.87, 9.31], [-4.36, 3.64, 9.31], [-2.15, 2.78, 10.65], [-2.72, 0.01, 10.65], [-1.18, 1.32, 11.05], [-3.68, 4.09, 11.05], [-0.35, 4.97, 11.86], [-4.52, 2.2, 11.86], [-2.08, 1.14, 12.95], [-2.79, 3.91, 12.95], [-1.26, 4.81, 13.76], [-3.61, 2.03, 13.76], [-0.28, 3.34, 14.15], [-4.59, 0.57, 14.15], [-2.92, 2.5, 15.49], [-1.95, 5.27, 15.49], [-4.59, 4.43, 16.83], [-0.28, 1.66, 16.83], [-3.61, 2.97, 17.21], [-1.26, 0.19, 17.21], [-2.79, 1.09, 18.02], [-2.08, 3.86, 18.02], [-4.57, 2.72, 19.1], [-0.32, -0.0, 19.14], [-3.73, 0.92, 20.03], [-1.2, 3.68, 19.93], [-2.68, 5.04, 20.33], [-2.27, 2.27, 20.4], [-0.49, 4.18, 21.63], [-4.61, 1.19, 21.71], [-2.39, 0.43, 23.27], [-2.54, 3.15, 23.45], [-1.29, 4.55, 23.32], [-3.98, 1.91, 23.66], [-0.09, 2.58, 24.41], [-5.22, 0.22, 24.13], [-14.46, 5.12, 6.73], [-9.88, 2.35, 6.72], [-13.53, 3.54, 7.52], [-10.82, 0.77, 7.52], [-12.27, 2.12, 7.51], [-12.07, 4.9, 7.5], [-10.25, 0.87, 9.31], [-14.09, 3.64, 9.31], [-11.89, 2.78, 10.65], [-12.45, 0.01, 10.65], [-10.92, 1.32, 11.05], [-13.42, 4.09, 11.05], [-10.09, 4.97, 11.86], [-14.25, 2.2, 11.86], [-11.82, 1.14, 12.95], [-12.52, 3.91, 12.95], [-11.0, 4.81, 13.76], [-13.35, 2.03, 13.76], [-10.01, 3.34, 14.15], [-14.33, 0.57, 14.15], [-12.66, 2.5, 15.49], [-11.68, 5.27, 15.49], [-14.33, 4.43, 16.83], [-10.01, 1.66, 16.83], [-13.35, 2.97, 17.21], [-11.0, 0.19, 17.21], [-12.52, 1.09, 18.02], [-11.82, 3.86, 18.02], [-14.29, 2.76, 19.14], [-10.02, 5.5, 19.1], [-13.44, 0.92, 19.98], [-10.9, 3.7, 20.02], [-12.32, 5.05, 20.38], [-11.95, 2.28, 20.32], [-10.0, 3.95, 21.77], [-14.07, 1.35, 21.7], [-12.11, 0.23, 23.18], [-12.2, 3.18, 23.23], [-10.66, 4.75, 23.63], [-13.27, 1.79, 23.46], [-9.5, 3.07, 24.28], [-14.64, 5.3, 24.51], [-2.49, 3.7, 50.9], [-0.36, 2.04, 50.85], [-0.36, 5.37, 50.86], [-5.21, 0.92, 50.62], [-1.66, 0.92, 48.59], [-6.64, 3.7, 48.63], [-3.98, 2.58, 48.66], [-3.98, 4.81, 48.66], [-5.07, 0.92, 46.51], [-7.63, 2.07, 46.36], [-7.64, 5.33, 46.36], [-2.71, 3.7, 46.22], [-6.36, 3.69, 44.25], [-3.98, 2.07, 44.11], [-3.99, 5.33, 44.11], [-1.41, 0.92, 43.95], [-5.31, 0.94, 41.85], [-2.96, 3.71, 41.85], [-0.34, 2.58, 41.85], [-0.29, 4.81, 41.85], [-1.41, 0.92, 39.74], [-3.98, 2.07, 39.58], [-3.99, 5.33, 39.58], [-6.36, 3.7, 39.45], [-2.71, 3.69, 37.47], [-0.33, 2.07, 37.34], [-0.34, 5.33, 37.33], [-5.06, 0.92, 37.17], [-1.66, 0.94, 35.07], [-6.61, 3.71, 35.07], [-3.99, 2.58, 35.07], [-3.94, 4.81, 35.07], [-5.06, 0.92, 32.97], [-7.63, 2.07, 32.81], [-7.64, 5.33, 32.81], [-2.71, 3.7, 32.67], [-6.41, 3.71, 30.62], [-4.03, 2.05, 30.59], [-4.03, 5.31, 30.62], [-1.45, 0.92, 30.4], [-5.32, 0.93, 28.32], [-2.87, 3.65, 28.46], [-7.62, 2.66, 28.04], [-7.65, 4.91, 28.06], [-1.1, 1.12, 25.99], [-3.8, 1.91, 26.16], [-3.55, 5.32, 26.48], [-5.89, 3.92, 25.73], [-9.79, 3.7, 50.9], [-7.66, 2.04, 50.85], [-7.67, 5.37, 50.86], [-12.51, 0.92, 50.62], [-8.96, 0.92, 48.59], [-13.95, 3.7, 48.63], [-11.28, 2.58, 48.66], [-11.29, 4.81, 48.66], [-12.37, 0.92, 46.51], [-0.32, 2.07, 46.36], [-0.34, 5.33, 46.36], [-10.01, 3.7, 46.22], [-13.67, 3.69, 44.25], [-11.28, 2.07, 44.11], [-11.29, 5.33, 44.11], [-8.72, 0.92, 43.95], [-12.61, 0.94, 41.85], [-10.26, 3.71, 41.85], [-7.64, 2.58, 41.85], [-7.59, 4.81, 41.85], [-8.71, 0.92, 39.74], [-11.28, 2.07, 39.58], [-11.29, 5.33, 39.58], [-13.67, 3.7, 39.45], [-10.02, 3.69, 37.47], [-7.63, 2.07, 37.34], [-7.64, 5.33, 37.33], [-12.37, 0.92, 37.17], [-8.96, 0.94, 35.07], [-13.91, 3.71, 35.07], [-11.29, 2.58, 35.07], [-11.24, 4.81, 35.07], [-12.37, 0.92, 32.97], [-0.32, 2.07, 32.81], [-0.34, 5.33, 32.81], [-10.01, 3.7, 32.67], [-13.63, 3.69, 30.75], [-11.22, 2.06, 30.58], [-11.21, 5.32, 30.6], [-8.65, 0.94, 30.32], [-12.66, 0.89, 28.44], [-10.24, 3.7, 28.35], [-0.29, 2.6, 28.39], [-0.27, 4.83, 28.4], [-9.05, 1.25, 25.88], [-11.9, 1.61, 25.93], [-11.24, 5.06, 26.11], [-13.7, 3.85, 26.0]], "largest_force_eV_per_A": 0.037}, "notes_on_the_results": {"warnings": ["Alone, the slab of Nb₂O₅ has states deep in its gap, as a face that isn't fully reconstructed does. Its bare levels, the dipole and the work may therefore be far from a real surface's, and so may the line-up where the crystals hardly bond.", "The slab of CaP carries a field, by which its levels are put 0.36 eV higher at the interface than in its middle. The values are less sure for that.", "Alone, the slab of CaP has states deep in its gap, as a face that isn't fully reconstructed does. Its bare levels, the dipole and the work may therefore be far from a real surface's, and so may the line-up where the crystals hardly bond.", "In r²SCAN's narrower gaps the two crystals' bands overlap, so charge that passes between them may make the offsets too small.", "The crystals have begun to react or mix, and the values include that. These atoms have lost at least half of their shortest bonds to their own crystal, and are bonded to the other: 2 O of Nb₂O₅ (from Nb to Ca)."]}, "run_times": ["structure search with the learned potential PET-MAD and D3 (222 atoms): 730 s on 16 vCPUs (AMD EPYC).", "r²SCAN+rVV10 potentials and edges of a bulk crystal in our DFT code, 2 runs (12 to 14 atoms): 6 to 8 s each on 16 vCPUs (AMD EPYC, Intel Xeon).", "HSE06 band edges of a bulk crystal in our DFT code, 2 runs (12 to 14 atoms): 13 to 19 s each on 16 vCPUs (AMD EPYC, Intel Xeon).", "r²SCAN+rVV10 relaxation of a slab in our DFT code, 3 runs (96 to 222 atoms): 165 to 2,304 s each on 16 vCPUs (Intel Xeon).", "r²SCAN+rVV10 single point of a slab in our DFT code, 3 runs (96 to 222 atoms): 77 to 405 s each on 16 vCPUs (Intel Xeon)."]}